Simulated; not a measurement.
{"title": "Ordered monolayers of R–COOH (R = undecyl) on bare Ni(111)", "method": "Plane-wave PAW DFT in VASP 6.6.1, at 0 K with no vibrations. rev-vdW-DF2 relaxed the structures, and r²SCAN+rVV10, optB88-vdW and BEEF-vdW are single points on those. The three vdW-DFs use VASP's recommended PAW datasets at 500 eV, and r²SCAN+rVV10 harder ones at 600 eV. The single points have real-space projectors, a dipole correction and on a metal a finer mesh of k-points than the relaxations. Smearing is Gaussian, of 0.15 eV on a metal and otherwise 0.03, and energies are extrapolated to none. At each density, rigid molecules with extended chains were packed from random starts, the learned potential PET-MAD-S with D3 relaxed and varied the best of those, and DFT relaxed the lowest few. The free molecule is the lowest of up to four conformers, with its chain extended. The face is a ferromagnet, with collinear spins.", "known_errors": "This kind of calculation missed our marks against measured monolayers, each of which was compared at its measured density, or else at the one with the lowest energy per molecule. For 33 layers the change of work function was off by 0.5 to 0.6 eV (69 to 87%, by the functional), mostly too negative, which is about as poor as guessing one value. Only 8 of those were measured from a clean face, and there rev-vdW-DF2 was off by 0.4 eV (56%). The tilts of 22 were off by 23° (109%), mostly too large. The thicknesses of 13 were off by 18%, and the densities of 18 by 19%, both mostly too small. The energies are unchecked. A second, harder search of 55 random layers found a packing over 0.1 eV lower for 3 of them, by up to 0.3 eV (16%). It moved their changes of work function, which depend strongly on the packing, by about 0.14 eV (12%) on average, and by up to 1.6 eV. Finer k-points moved 16 layers' energies by at most 0.02 eV (0.3% on average). The layer is a perfect crystal with at most three molecules in its cell, on a flat face. So small a cell can space the heads unevenly, which overstates a layer's crowding. A real layer has disordered chains, domains and pinholes, and may rebuild the face, as thiolates do on Cu, Ag and Au by binding adatoms. The search started from the stated form of the head, with acidic protons free to move, so another form may be lower. No barrier to forming the layer, or to its falling apart, was calculated. The energies leave out the entropy that a gas loses on binding, and any solvent, so they don't by themselves say which density forms. ", "face": {"name": "bare Ni(111)", "made": "The slab was cut from the bulk crystal, with 4 atomic layers. The lowest 2 are held at the bulk's places. It keeps the lattice constants of r²SCAN+rVV10, and was relaxed again in each layer's own cell."}, "molecule": {"formula": "C₁₂H₂₄O₂", "smiles": "OC(=O)CCCCCCCCCCC", "R": "undecyl"}, "equation": "R–COOH → RCOO* + ½ H₂", "notation": "* marks what is on the face, and a negative energy is downhill from the clean face and the gas. A tilt is from the face's normal, and the thickness runs from the clean face's highest atom to each molecule's highest, both other than H, and is averaged over the cell's molecules. The change of work function is that of the vacuum level over the face, against that under the slab. The change of moment is the whole cell's spin less the clean slab's, and is uncertain by about 0.2 μB, a third of a thiolate's.", "layers": [{"molecules_per_nm²": 5.5, "area_per_molecule_Å²": 18.2, "molecules_in_the_cell": 2, "k_points": "5×10, and 4×7 in r²SCAN+rVV10", "energy_of_the_equation_per_molecule_eV": {"rev-vdW-DF2": -1.66, "r²SCAN+rVV10": -2.02, "optB88-vdW": -2.18, "BEEF-vdW": -1.12}, "energy_per_area_in_rev-vdW-DF2_eV_per_nm²": -9.1, "change_of_work_function_eV": {"rev-vdW-DF2": -1.51, "r²SCAN+rVV10": -1.34, "optB88-vdW": -1.44, "BEEF-vdW": -1.3}, "change_of_moment_per_molecule_μB": {"rev-vdW-DF2": 0.2, "r²SCAN+rVV10": 0.0, "optB88-vdW": 0.1, "BEEF-vdW": 0.2}, "work_function_of_the_clean_slab_eV": {"rev-vdW-DF2": 5.37, "r²SCAN+rVV10": 5.02, "optB88-vdW": 5.39, "BEEF-vdW": 5.28}, "tilt_of_each_tail_degrees": [22, 24], "thickness_Å": 15.6, "gauche_bonds_within_the_cell's_tails": 0, "each_molecule's_bonds_to_the_face_Å": ["O–Ni 1.93, O–Ni 1.96", "O–Ni 1.95, O–Ni 1.96"], "packings_relaxed_with_the_potential": 80, "DFT's_other_packings_above_it_eV_per_molecule": [0.0, 0.01]}, {"molecules_per_nm²": 4.81, "area_per_molecule_Å²": 20.8, "molecules_in_the_cell": 1, "k_points": "8×10, and 6×7 in r²SCAN+rVV10", "energy_of_the_equation_per_molecule_eV": {"rev-vdW-DF2": -1.72, "r²SCAN+rVV10": -2.05, "optB88-vdW": -2.23, "BEEF-vdW": -1.26}, "energy_per_area_in_rev-vdW-DF2_eV_per_nm²": -8.3, "change_of_work_function_eV": {"rev-vdW-DF2": -1.46, "r²SCAN+rVV10": -1.34, "optB88-vdW": -1.42, "BEEF-vdW": -1.25}, "change_of_moment_per_molecule_μB": {"rev-vdW-DF2": 0.2, "r²SCAN+rVV10": 0.0, "optB88-vdW": 0.2, "BEEF-vdW": 0.2}, "work_function_of_the_clean_slab_eV": {"rev-vdW-DF2": 5.36, "r²SCAN+rVV10": 5.02, "optB88-vdW": 5.39, "BEEF-vdW": 5.28}, "tilt_of_each_tail_degrees": [35], "thickness_Å": 14.5, "gauche_bonds_within_the_cell's_tails": 0, "each_molecule's_bonds_to_the_face_Å": ["O–Ni 1.93, O–Ni 1.95"], "packings_relaxed_with_the_potential": 74, "DFT's_other_packings_above_it_eV_per_molecule": [0.07, 0.09]}, {"molecules_per_nm²": 3.85, "area_per_molecule_Å²": 26.0, "molecules_in_the_cell": 1, "k_points": "7×10, and 5×8 in r²SCAN+rVV10", "energy_of_the_equation_per_molecule_eV": {"rev-vdW-DF2": -1.71, "r²SCAN+rVV10": -2.03, "optB88-vdW": -2.18, "BEEF-vdW": -1.36}, "energy_per_area_in_rev-vdW-DF2_eV_per_nm²": -6.6, "change_of_work_function_eV": {"rev-vdW-DF2": -1.26, "r²SCAN+rVV10": -1.16, "optB88-vdW": -1.21, "BEEF-vdW": -1.08}, "change_of_moment_per_molecule_μB": {"rev-vdW-DF2": 0.1, "r²SCAN+rVV10": 0.2, "optB88-vdW": 0.1, "BEEF-vdW": 0.2}, "work_function_of_the_clean_slab_eV": {"rev-vdW-DF2": 5.37, "r²SCAN+rVV10": 5.0, "optB88-vdW": 5.39, "BEEF-vdW": 5.28}, "tilt_of_each_tail_degrees": [46], "thickness_Å": 12.8, "gauche_bonds_within_the_cell's_tails": 0, "each_molecule's_bonds_to_the_face_Å": ["O–Ni 1.94, O–Ni 1.94"], "packings_relaxed_with_the_potential": 72, "DFT's_other_packings_above_it_eV_per_molecule": [0.02, 0.05]}], "between_the_densities": {"molecules_per_nm²_with_the_lowest_energy_per_molecule": {"rev-vdW-DF2": 4.81, "r²SCAN+rVV10": 4.81, "optB88-vdW": 4.81, "BEEF-vdW": 3.85}, "one_density_is_within_0.05_eV_of_the_lowest_in_every_method": true, "energy_of_each_added_molecule_eV": {"from 3.85 to 4.81 per nm²": {"rev-vdW-DF2": -1.8, "r²SCAN+rVV10": -2.1, "optB88-vdW": -2.4, "BEEF-vdW": -0.9}, "from 4.81 to 5.50 per nm²": {"rev-vdW-DF2": -1.2, "r²SCAN+rVV10": -1.8, "optB88-vdW": -1.9, "BEEF-vdW": -0.1}}, "note": "An added molecule's energy is a small difference between two layers, which magnifies their errors several times."}, "structure_of_one_layer": {"molecules_per_nm²": 4.81, "cell_Å": [[-4.901, 0.0, 0.0], [0.0, -4.244, 0.0], [0.0, 0.0, 42.0]], "atoms_Å": ["Ni -2.45 -2.83 1.00 held", "Ni -1.23 -3.54 3.00 held", "Ni -4.89 0.01 5.03", "Ni -3.65 -0.71 7.10", "Ni 0.00 -2.83 1.00 held", "Ni -3.68 -3.54 3.00 held", "Ni -2.46 -0.01 5.00", "Ni -1.22 -0.72 6.95", "Ni -1.23 -0.71 1.00 held", "Ni 0.00 -1.41 3.00 held", "Ni -3.69 -2.12 5.05", "Ni -2.44 -2.83 6.96", "Ni -3.68 -0.71 1.00 held", "Ni -2.45 -1.41 3.00 held", "Ni -1.22 -2.14 5.01", "Ni -4.92 -2.83 7.13", "O -5.05 1.18 9.07", "C -4.34 0.28 9.63", "O -3.55 -0.52 9.02", "C -4.46 0.11 11.13", "C -3.16 -0.30 11.81", "C -3.37 -0.74 13.26", "C -2.07 -1.16 13.95", "C -2.27 -1.70 15.37", "C -0.96 -2.10 16.04", "C -1.14 -2.69 17.44", "C 0.18 -3.08 18.10", "C 0.03 -3.67 19.50", "C 1.37 -4.03 20.15", "C 1.23 -4.61 21.55", "H -5.22 -0.69 11.26", "H -4.89 1.03 11.56", "H -2.45 0.54 11.77", "H -2.70 -1.12 11.23", "H -3.85 0.07 13.84", "H -4.07 -1.60 13.28", "H -1.56 -1.93 13.34", "H -1.38 -0.29 13.98", "H -2.95 -2.57 15.33", "H -2.78 -0.94 15.99", "H -0.43 -2.84 15.40", "H -0.29 -1.22 16.09", "H -1.67 -1.96 18.08", "H -1.79 -3.58 17.38", "H 0.84 -2.18 18.15", "H 0.72 -3.80 17.46", "H -0.61 -4.58 19.45", "H -0.51 -2.96 20.15", "H 2.00 -3.13 20.18", "H 1.90 -4.75 19.50", "H 0.61 -5.53 21.54", "H 2.21 -4.88 21.98", "H 0.75 -3.89 22.23"]}, "run_times": ["rev-vdW-DF2 relaxation of a molecule in VASP, with the learned potential PET-MAD-S choosing the steps, 2 runs (38 atoms): 547 to 549 s each on 32 vCPUs (AMD EPYC).", "single points of a molecule in VASP, in rev-vdW-DF2, optB88-vdW, BEEF-vdW (38 atoms): 533 s on 32 vCPUs (AMD EPYC).", "single points of a molecule in VASP, in r²SCAN+rVV10 (38 atoms): 637 s on 32 vCPUs (AMD EPYC).", "rev-vdW-DF2 relaxation of a molecule in VASP, with the learned potential PET-MAD-S choosing the steps (2 atoms): 160 s on 8 vCPUs (AMD EPYC).", "single points of a molecule in VASP, in rev-vdW-DF2, optB88-vdW, BEEF-vdW (2 atoms): 206 s on 8 vCPUs (AMD EPYC).", "single points of a molecule in VASP, in r²SCAN+rVV10 (2 atoms): 183 s on 8 vCPUs (AMD EPYC).", "search over packings with the learned potential PET-MAD-S and D3 (102 atoms): 444 s on 32 vCPUs (Intel Xeon).", "rev-vdW-DF2 relaxation in VASP, with the learned potential PET-MAD-S choosing the steps, 10 runs (53 to 102 atoms): 6,815 to 33,420 s each on 32 vCPUs (AMD EPYC, Intel Xeon).", "rev-vdW-DF2 relaxation in VASP, with the learned potential PET-MAD-S choosing the steps, 7 runs (16 to 28 atoms): 1,416 to 5,487 s each on 16 vCPUs (AMD EPYC, Intel Xeon).", "single points in VASP, in rev-vdW-DF2, optB88-vdW, BEEF-vdW, with spin, 8 runs (16 to 102 atoms): 2,346 to 12,175 s each on 32 vCPUs (AMD EPYC, Intel Xeon).", "single points in VASP, in r²SCAN+rVV10, with spin, 6 runs (16 to 102 atoms): 3,014 to 16,975 s each on 32 vCPUs (AMD EPYC, Intel Xeon).", "search over packings with the learned potential PET-MAD-S and D3, 2 runs (53 to 57 atoms): 259 to 302 s each on 16 vCPUs (Intel Xeon)."]}